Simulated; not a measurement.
{"formula": "KNa2AlO3", "space_group": "Pnma", "property": "orbital make-up of the electronic states", "method": {"name": "r²SCAN, with Löwdin's projections of the states", "program": "our DFT code", "known_error": "In our tests on 61 crystals, our DFT code and VASP agreed within 0.05 eV on a centre and 1 point on a share nine times in ten, but another choice of orbitals often changes a share by 10 to 60% of itself, and typically moves a centre by 0.1 eV, or by 0.3 for an early metal's d and 0.7 for a metal's p."}, "notes": ["Our DFT code projects the states on free atoms' orbitals, made orthogonal by Löwdin's method, and our own script averages over energy, so counts and shares are approximate.", "A shell's centre is the mean energy of the middle 80% of its filled states, over all its element's atoms, and its marks are the means around their 10% and 90% points. Its count includes its share of the bonds, so a formally empty shell has one too.", "What a shell has below the lowest energy that is counted, as in the 2s bands of N, O and F, is left out, so its count can be short.", "Energies are from the valence-band top, and states are counted down to −12 eV, or −17 for K 3p. A shell may have gaps between its marks, so its centre is a mean and needn't be a level. Weight in a distant band can pull a mark far out, and the centre too.", "The shares of the highest filled and the lowest empty state are means over any states that are degenerate with them. Those within 0.3 eV can differ, since a flatter band nearby can outweigh that state.", "The remaining notes are on the crystal's structure and ground state.", "The gap in r²SCAN is typically 20 to 30% too narrow, by our tests."], "caution": "Some of these results are doubtful; see the notes after them.", "structure": {"cell": {"a": 6.453, "b": 5.893, "c": 10.172}, "sites": [["K", "4c", 0.1504, 0.25, 0.4813], ["Na", "8d", 0.0062, 0.0051, 0.7667], ["Al", "4c", 0.1581, 0.25, 0.005], ["O", "4a", 0, 0, 0], ["O", "4c", 0.2854, 0.25, 0.157], ["O", "4c", 0.3092, 0.25, 0.8617]], "relaxed_in": "r²SCAN", "starting_structure": "a guess, made by putting other elements into another crystal's structure, and relaxing or resizing it with learned potentials"}, "values": {"filled_shells": {"K 3p": {"electrons_per_atom": 5.9, "centre_eV": -12.48, "lower_mark_eV": -12.7, "upper_mark_eV": -12.3}, "Al 3p": {"electrons_per_atom": 0.8, "centre_eV": -2.45, "lower_mark_eV": -4.2, "upper_mark_eV": -0.9}, "O 2p": {"electrons_per_atom": 5.3, "centre_eV": -1.35, "lower_mark_eV": -3.5, "upper_mark_eV": -0.2}}, "shares_within_0.3_eV_of_the_valence_band_top_percent": {"O 2p": 97, "the rest": 3}, "shares_within_0.3_eV_of_the_conduction_band_bottom_percent": {"O 2p": 3, "the rest": 97}, "shares_of_the_highest_filled_state_percent": {"O 2p": 98, "the rest": 2}, "shares_of_the_lowest_empty_state_percent": {"the rest": 100}}, "ground_state": {"method": "r²SCAN", "program": "our DFT code", "energy_above_hull_meV_per_atom": 0, "magnetic_order": "none"}, "notes_on_the_results": {"notes": ["The highest energy at which K 3p holds most of the states is −12.23 eV, and the next band begins 6.75 eV above that.", "The rest of the states lies in shells that aren't named, such as most elements' outer s, or in no orbital, as between the atoms. At the conduction-band bottom it is so large that the named shells are a poor description. Most metals' empty p shells aren't projected on, so their neighbours' counts and shares take in part of that weight."]}, "run_times": {"this_property": ["Our DFT code, r²SCAN single point with density of states (28 atoms, 60 k-points, 540-point k-mesh for the density of states): 54 s on 16 vCPUs (Intel Xeon)."]}}